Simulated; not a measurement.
{"formula": "Zr2Ir4P3", "space_group": "P-62m", "property": "orbital make-up of the electronic states", "method": {"name": "r²SCAN, with Löwdin's projections of the states", "program": "our DFT code", "known_error": "In our tests on 61 crystals, our DFT code and VASP agreed within 0.05 eV on a centre and 1 point on a share nine times in ten, but another choice of orbitals often changes a share by 10 to 60% of itself, and typically moves a centre by 0.1 eV, or by 0.3 for an early metal's d and 0.7 for a metal's p."}, "notes": ["Our DFT code projects the states on free atoms' orbitals, made orthogonal by Löwdin's method, and our own script averages over energy, so counts and shares are approximate.", "A shell's centre is the mean energy of the middle 80% of its filled states, over all its element's atoms, and its marks are the means around their 10% and 90% points. Its count includes its share of the bonds, so a formally empty shell has one too.", "Energies are from the Fermi level, and states are counted down to −12 eV, or −17 for Zr 4d and P 3p. A shell may have gaps between its marks, so its centre is a mean and needn't be a level. Weight in a distant band can pull a mark far out, and the centre too.", "Densities of states are of both spins, and are converged to about 5%, except beside narrow peaks and in dips. Those at the Fermi level are averaged over about 0.1 eV, so beside a steep edge they take in its tail.", "The rest of the states lies in shells that aren't named, such as most elements' outer s, or in no orbital, as between the atoms. Most metals' empty p shells aren't projected on, so their neighbours' counts and shares take in part of that weight.", "These states are calculated without spin–orbit coupling, which would split Ir 5d."], "values": {"filled_shells": {"Zr 4d": {"electrons_per_atom": 3.1, "centre_eV": -3.11, "lower_mark_eV": -8.2, "upper_mark_eV": -0.6}, "Ir 5d": {"electrons_per_atom": 7.9, "centre_eV": -4.03, "lower_mark_eV": -7.0, "upper_mark_eV": -1.7}, "P 3p": {"electrons_per_atom": 3.5, "centre_eV": -6.09, "lower_mark_eV": -8.3, "upper_mark_eV": -2.0}}, "states_at_the_fermi_level_per_eV_per_atom": 0.18, "mean_states_per_eV_per_atom_in_ranges_from_the_fermi_level": {"−1.5 to 0 eV": 0.39, "−0.3 to 0 eV": 0.22, "0 to 0.3 eV": 0.2, "0 to 1.5 eV": 0.48}, "shares_at_the_fermi_level_percent": {"Zr 4d": 40, "Ir 5d": 34, "P 3p": 13, "the rest": 13}, "states_at_the_fermi_level_per_eV_per_atom_of_its_element": {"Zr 4d": 0.32, "Ir 5d": 0.14, "P 3p": 0.068}}, "structure": {"cell": {"a": 12.7, "c": 3.916}, "sites": [["Zr", "2c", "1/3", "2/3", 0], ["Zr", "3f", 0.4511, 0, 0], ["Zr", "3g", 0.824, 0, 0.5], ["Ir", "1a", 0, 0, 0], ["Ir", "3g", 0.2808, 0, 0.5], ["Ir", "6j", 0.1778, 0.365, 0], ["Ir", "6k", 0.141, 0.6456, 0.5], ["P", "3f", 0.1735, 0, 0], ["P", "3f", 0.6504, 0, 0], ["P", "6k", 0.1688, 0.4834, 0.5]], "relaxed_in": "r²SCAN", "starting_structure": "a guess, made by putting other elements into another crystal's structure, and relaxing or resizing it with learned potentials"}, "ground_state": {"method": "r²SCAN", "program": "our DFT code", "energy_above_hull_meV_per_atom": 0, "magnetic_order": "none"}, "notes_on_the_results": {"notes": ["Within 1.5 eV of the Fermi level the density of states, per eV and atom and averaged over about 0.1 eV, is highest (0.85) at +1.20 eV. Within 1.5 eV of the Fermi level it is lowest (0.17) at +0.05 eV."]}, "run_times": {"this_property": ["Our DFT code, r²SCAN single point with density of states (36 atoms, 144 k-points, 612-point k-mesh for the density of states): 5.2 min on 16 vCPUs (Intel Xeon)."]}}